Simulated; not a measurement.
{"material": "R-3m Bi₂Te₃(0001) on P-3m1 La₂O₃(0001)", "family": "junctions of semiconductors and insulators", "design": {"substrate": "La2O3", "film": "Bi2Te3", "fit": 1}, "method": "One abrupt interface between two stoichiometric slabs in vacuum, at 0 K, with the film strained to the substrate. Indices are on the axes of each space group's standard setting. Each crystal was relaxed beforehand in r²SCAN+rVV10 in VASP. The learned potential PET-MAD ranked its faces and endings, and with D3 chose the arrangement, and but for magnetic metals and some other magnets set the film's thinning and inner displacements and each slab's far face, which DFT holds as they are. r²SCAN+rVV10 in our DFT code (PAW, 480 eV, dipole correction) relaxed up to 6 Å on each side of the interface, and the same atoms of each slab alone, for up to three pairs of endings. The values are those of the pair with the highest work of separation less the cost of its two cuts, which is the potential's less what the bare slabs gain in DFT. Band edges are those of the unstrained bulk crystals in HSE06, plus any spin–orbit shift, lined up by the atoms' potentials in each slab's middle, and followed to the interface along any field there. The spin–orbit shifts of Bi₂Te₃ are HSE06's own, on that build. They're how far the whole zone's edges move, against the mean potential, when the coupling is turned on. The spin–orbit shifts of La₂O₃ are from r²SCAN in VASP.", "check_against_measurements": {"summary": "The valence offsets were compared with published measurements on 103 pairs, whatever face was measured, and the conduction offsets on 40, many of them derived from measured gaps. They were 0.91 and 0.93 eV off (root mean square). Half of the valence offsets were within 0.38 eV, but 19 missed by over 1 eV, and the worst by 3.9 eV. Sorted afterwards, those with a face that is said to be made neutral by a partly filled plane, or with a warning of a field, did no better than predicting no change, and those with a gap of over 6 eV were about 1.2 eV off. The work and the dipole are unchecked. About a fifth of the library was added after this comparison: most of its magnets, ordered alloys and semimetals, every crystal of over 24 atoms, and those with Pr, Nd or a noble gas.", "properties": {"valence offset": {"bar": "missed, with a mean error in a change of 0.92 eV, against a bar of 0.35 and 1.76 for predicting no change", "least_change_taken_as_resolved": "0.95 eV"}, "conduction offset": {"bar": "missed, with a mean error in a change of 0.70 eV, against a bar of 0.35 and 1.42 for predicting no change", "least_change_taken_as_resolved": "0.95 eV"}}}, "known_limit": "Our DFT code often warns that a k-mesh, which is shifted off Γ, lacks the crystal's symmetry. For 107 bulk crystals with that warning, the HSE06 gaps were within 0.1 eV of VASP's. Its effect on the slabs is untested.", "warnings": ["Nothing tests how far the two crystals would react in time, or whether this interface could be grown. Other faces, endings or oxygen contents can give very different values."], "caution": "Some of these results are doubtful; see the notes after them.", "substrate": {"formula": "La2O3", "space_group": "P-3m1", "lattice_lengths_A": [3.924, 3.924, 6.077], "face": "(0001)", "cells_in_the_ending": 1, "outer_planes_before_relaxing": "O, La at 0.7 Å, O at 2.1 Å", "on_the_relaxed_bare_face": "each element's outermost atom lies at a depth of 0.0 Å for O and 0.6 Å for La", "hse06_gap_eV": 5.27, "r2scan_rvv10_gap_without_spin_orbit_coupling_eV": 4.18, "spin_orbit_coupling_included": true, "bare_ionisation_energy_eV": 6.37, "bare_electron_affinity_eV": 1.09}, "film": {"formula": "Bi2Te3", "space_group": "R-3m", "lattice_lengths_A": [4.393, 4.393, 31.582], "face": "(0001)", "cells_in_the_ending": 1, "outer_planes_before_relaxing": "Te, Bi at 1.7 Å", "on_the_relaxed_bare_face": "each element's outermost atom lies at a depth of 0.0 Å for Te and 1.6 Å for Bi", "note": "The lattice lengths are the unstrained crystal's, and the bare levels the strained film's.", "hse06_gap_eV": 0.08, "r2scan_rvv10_gap_without_spin_orbit_coupling_eV": 0.72, "spin_orbit_coupling_included": true, "bare_ionisation_energy_eV": 5.43, "bare_electron_affinity_eV": 5.34}, "fit": "3 cells of Bi₂Te₃(0001) on 4 of La₂O₃(0001), with [1-100] along [11-20], in 53.3 Å² and 105 atoms; the film is strained by +3.1% and +3.1% in the plane and −4.1% along its normal", "values": {"valence_offset_eV": 1.05, "conduction_offset_eV": -4.14, "work_of_separation_J_per_m2": 0.3, "shortest_distance_across_A": 3.22, "interface_dipole_eV": 0.11, "alignment": "straddling (type I), with the lower conduction edge in Bi₂Te₃ and the higher valence edge in Bi₂Te₃"}, "standard_errors": {}, "definitions": {"valence_offset_eV": "The film's valence edge less the substrate's.", "conduction_offset_eV": "The film's conduction edge less the substrate's.", "work_of_separation_J_per_m2": "The energy to part the interface into two relaxed slabs, with the film still strained.", "shortest_distance_across_A": "The shortest distance between an atom of the substrate and one of the film.", "interface_dipole_eV": "How far joining raises the film's levels against the substrate's, from where a common vacuum level puts them."}, "search": ["the learned potential PET-MAD, with D3's dispersion, relaxed 32 placings, and has a work of separation of 0.44 J/m² for this one", "La₂O₃ ends, before relaxing and in one cell of its face, in O, La at 0.7 Å, O at 2.1 Å", "Bi₂Te₃ ends, before relaxing and in one cell of its face, in Te, Bi at 1.7 Å"], "other_endings": [], "bonding": "shortest distance across 3.22 Å (Te–O, the film's atom first); contacts within 1.17 times their covalent radii and 0.7 Å of both atoms' shortest: Te–La 5.6 per nm² at 3.70–3.85 Å", "structure": {"cell_A": [[7.848, 0.0, 0.0], [-3.924, 6.797, 0.0], [0.0, 0.0, 60.48]], "symbols": "O La O La O O La O La O O La O La O O La O La O O La O La O O La O La O O La O La O O La O La O O La O La O O La O La O O La O La O O La O La O Te Bi Te Bi Te Te Bi Te Bi Te Te Bi Te Bi Te Te Bi Te Bi Te Te Bi Te Bi Te Te Bi Te Bi Te Te Bi Te Bi Te Te Bi Te Bi Te Te Bi Te Bi Te", "substrate_atoms": 60, "positions_from_the_learned_potential_A": [[-0.0, 2.26, 6.87], [1.96, 1.13, 7.49], [0.0, 0.01, 9.03], [-0.0, 2.26, 10.52], [1.96, 1.13, 11.2], [-0.0, 2.27, 12.96], [1.96, 1.13, 13.62], [0.0, 0.0, 15.11], [-0.0, 2.27, 16.6], [1.96, 1.13, 17.26], [0.0, 2.27, 19.01], [1.96, 1.13, 19.71], [7.8, 0.05, 21.17], [-0.01, 2.22, 22.72], [1.96, 1.11, 23.27], [-1.96, 5.66, 6.87], [-0.0, 4.53, 7.49], [-1.96, 3.4, 9.03], [-1.96, 5.66, 10.52], [0.0, 4.53, 11.2], [-1.96, 5.66, 12.96], [-0.0, 4.53, 13.62], [-1.96, 3.4, 15.11], [-1.96, 5.66, 16.6], [-0.0, 4.53, 17.26], [-1.97, 5.67, 19.02], [-0.0, 4.53, 19.72], [-1.95, 3.41, 21.15], [-1.91, 5.65, 22.73], [0.06, 4.47, 23.24], [3.92, 2.26, 6.87], [5.88, 1.13, 7.49], [3.93, 0.01, 9.03], [3.92, 2.26, 10.52], [5.89, 1.13, 11.2], [3.92, 2.27, 12.96], [5.89, 1.13, 13.62], [3.92, -0.0, 15.11], [3.92, 2.27, 16.6], [5.89, 1.13, 17.26], [3.92, 2.26, 19.01], [5.89, 1.13, 19.71], [-0.02, 6.76, 21.16], [3.9, 2.29, 22.71], [5.82, 1.14, 23.26], [1.96, 5.66, 6.87], [3.92, 4.53, 7.49], [1.96, 3.4, 9.03], [1.96, 5.66, 10.52], [3.93, 4.53, 11.2], [1.96, 5.66, 12.96], [3.92, 4.53, 13.62], [1.96, 3.4, 15.11], [1.96, 5.66, 16.6], [3.92, 4.53, 17.26], [1.96, 5.66, 19.01], [3.92, 4.53, 19.71], [2.01, 3.4, 21.15], [1.98, 5.67, 22.72], [3.95, 4.58, 23.26], [4.54, 5.35, 53.61], [1.92, 5.35, 51.98], [3.23, 3.08, 49.96], [4.53, 5.34, 48.0], [1.92, 5.34, 46.35], [3.22, 3.08, 43.48], [0.61, 3.08, 41.83], [1.92, 5.34, 39.86], [3.23, 3.08, 37.9], [0.61, 3.08, 36.25], [1.91, 5.34, 33.38], [3.22, 3.08, 31.74], [4.49, 5.29, 29.74], [1.92, 5.35, 27.79], [3.2, 3.01, 26.17], [4.54, 0.81, 53.61], [1.92, 0.81, 51.98], [-0.7, 5.35, 49.96], [4.53, 0.81, 48.0], [1.92, 0.81, 46.35], [-0.7, 5.34, 43.48], [4.53, 5.34, 41.83], [1.92, 0.81, 39.86], [-0.7, 5.34, 37.9], [4.53, 5.34, 36.25], [1.91, 0.81, 33.38], [-0.7, 5.34, 31.74], [4.59, 0.8, 29.75], [1.91, 0.8, 27.8], [-0.78, 5.4, 26.16], [0.61, 3.08, 53.61], [5.84, 3.08, 51.98], [7.15, 0.81, 49.96], [0.61, 3.08, 48.0], [5.84, 3.08, 46.35], [7.15, 0.81, 43.48], [4.53, 0.81, 41.83], [5.84, 3.08, 39.86], [7.15, 0.81, 37.9], [4.53, 0.81, 36.25], [5.84, 3.08, 33.38], [7.15, 0.81, 31.74], [0.6, 3.15, 29.74], [5.83, 3.07, 27.78], [7.23, 0.83, 26.14]], "relaxed_positions_A": [[-0.0, 2.26, 6.87], [1.96, 1.13, 7.49], [0.0, 0.01, 9.03], [-0.0, 2.26, 10.52], [1.96, 1.13, 11.2], [0.0, 2.27, 12.96], [1.96, 1.13, 13.62], [0.0, 0.0, 15.11], [0.0, 2.27, 16.6], [1.96, 1.13, 17.26], [-0.0, 2.26, 19.04], [1.96, 1.13, 19.7], [7.84, 0.01, 21.19], [-0.0, 2.23, 22.68], [1.96, 1.12, 23.29], [-1.96, 5.66, 6.87], [-0.0, 4.53, 7.49], [-1.96, 3.4, 9.03], [-1.96, 5.66, 10.52], [0.0, 4.53, 11.2], [-1.96, 5.66, 12.96], [0.0, 4.53, 13.62], [-1.96, 3.4, 15.11], [-1.96, 5.66, 16.6], [0.0, 4.53, 17.26], [-1.96, 5.66, 19.04], [-0.0, 4.53, 19.7], [-1.97, 3.4, 21.17], [-1.94, 5.66, 22.69], [0.04, 4.49, 23.25], [3.92, 2.26, 6.87], [5.88, 1.13, 7.49], [3.93, 0.01, 9.03], [3.92, 2.26, 10.52], [5.89, 1.13, 11.2], [3.92, 2.27, 12.96], [5.89, 1.13, 13.62], [3.92, 0.0, 15.11], [3.92, 2.27, 16.6], [5.89, 1.13, 17.26], [3.93, 2.26, 19.04], [5.88, 1.13, 19.7], [-0.02, 6.78, 21.18], [3.9, 2.28, 22.69], [5.84, 1.13, 23.26], [1.96, 5.66, 6.87], [3.92, 4.53, 7.49], [1.96, 3.4, 9.03], [1.96, 5.66, 10.52], [3.93, 4.53, 11.2], [1.96, 5.66, 12.96], [3.92, 4.53, 13.62], [1.96, 3.4, 15.11], [1.96, 5.66, 16.6], [3.92, 4.53, 17.26], [1.96, 5.66, 19.05], [3.93, 4.53, 19.7], [1.99, 3.38, 21.18], [1.97, 5.66, 22.66], [3.94, 4.56, 23.28], [4.53, 5.37, 53.71], [1.92, 5.37, 52.08], [3.22, 3.11, 50.06], [4.53, 5.37, 48.09], [1.91, 5.37, 46.45], [3.22, 3.1, 43.58], [0.6, 3.1, 41.93], [1.91, 5.37, 39.96], [3.22, 3.1, 38.0], [0.61, 3.1, 36.35], [1.91, 5.37, 33.48], [3.22, 3.1, 31.83], [4.49, 5.34, 29.85], [1.92, 5.38, 27.89], [3.2, 3.06, 26.23], [4.53, 0.84, 53.71], [1.92, 0.84, 52.08], [-0.7, 5.37, 50.06], [4.53, 0.84, 48.09], [1.91, 0.84, 46.45], [-0.71, 5.37, 43.58], [4.53, 5.37, 41.93], [1.91, 0.84, 39.96], [-0.7, 5.37, 38.0], [4.53, 5.37, 36.35], [1.91, 0.84, 33.48], [-0.7, 5.37, 31.83], [4.57, 0.83, 29.85], [1.91, 0.83, 27.87], [-0.75, 5.42, 26.23], [0.61, 3.11, 53.71], [5.84, 3.11, 52.08], [7.15, 0.84, 50.06], [0.61, 3.1, 48.09], [5.84, 3.1, 46.45], [7.14, 0.84, 43.58], [4.53, 0.84, 41.93], [5.84, 3.1, 39.96], [7.15, 0.84, 38.0], [4.53, 0.84, 36.35], [5.83, 3.1, 33.48], [7.14, 0.84, 31.83], [0.59, 3.16, 29.85], [5.83, 3.1, 27.85], [7.21, 0.85, 26.22]], "largest_force_eV_per_A": 0.026}, "notes_on_the_results": {"warnings": ["Spin–orbit coupling may close or invert Bi₂Te₃'s gap, so its edges may be out by a few tenths of an eV.", "The comparison with measurements had no search of the whole zone, and took every spin–orbit shift from r²SCAN, so it doesn't test how the edges of Bi₂Te₃ are found here."]}, "run_times": ["structure search with the learned potential PET-MAD and D3 (105 atoms): 96 s on 16 vCPUs (AMD EPYC).", "r²SCAN+rVV10 potentials and edges of a bulk crystal in our DFT code, 2 runs (5 atoms): 6 to 7 s each on 16 vCPUs (AMD EPYC).", "HSE06 band edges of a bulk crystal in our DFT code, 2 runs (5 atoms): 7 to 10 s each on 16 vCPUs (AMD EPYC).", "r²SCAN+rVV10 relaxation of a slab in our DFT code, 3 runs (45 to 105 atoms): 39 to 2,090 s each on 16 vCPUs (AMD EPYC, Intel Xeon).", "r²SCAN+rVV10 single point of a slab in our DFT code, 3 runs (45 to 105 atoms): 18 to 304 s each on 16 vCPUs (AMD EPYC, Intel Xeon).", "HSE06 band edges of La₂O₃, at listed points and over the zone, in our DFT code (5 atoms): 16 s on 16 vCPUs (Intel Xeon).", "HSE06 band edges of Bi₂Te₃, at listed points and over the zone, in our DFT code (5 atoms): 14 s on 16 vCPUs (AMD EPYC).", "HSE06 band edges of Bi₂Te₃ over the zone, without and with spin–orbit coupling, each started from r²SCAN, in our DFT code (5 atoms): 174 s on 16 vCPUs (Intel Xeon)."]}